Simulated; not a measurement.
{"film": "amorphous Ga–Zn oxide (Ga:Zn = 1:2)", "defect": "an oxygen vacancy", "series": "Oxygen vacancies in amorphous Ga–Zn oxide (Ga:Zn = 1:2), from site to site", "method": "Plane-wave PAW DFT in our DFT code, at the one k-point (¼, ¼, ¼) and at the film's own fixed lattice. r²SCAN found the structures, with the middle of a smooth cutoff at 330 eV in the searches and then at 540 eV. HSE06, DD-PBE0 and HISS are single points at those structures, at 510 eV. DD-PBE0 has 1/ε∞ = 0.302 of exact exchange, by the film's calculated ε∞, and HISS is a double range-separated hybrid. An even number of electrons was relaxed without spin, and then tested for a lower magnetic state in r²SCAN, but in the hybrids only at saddles with a narrow gap. \"HSE06, relaxed\" is no single point, but has each structure converged again in HSE06. At each charge DFT relaxed starting structures about the site, and for a full shell that stayed there a learned potential proposed more. The lowest form at the site was taken, which needn't be the lowest in the cell. Where hops were searched, it then settled, step by step, into any lower minimum that it reaches with its electrons kept, either over less than 0.2 eV or, if that minimum is no hop away, by a way no higher than its lowest hop. Values are for the settled form unless they say otherwise. A vacancy lies at that O site of the perfect film which is left over when all O are matched to those by the least movement, so it can move while trapped electrons stay on some of the same metals. An ionised one often settles at another site, and its main level then includes that move. Annealing, which wasn't done, would let an ionised one find lower sites and the glass close up further about it, and so raise its levels. A hop moves an O or H by over 1.5 Å to another site, or changes what an H is bonded to. It keeps any trapped electrons at every minimum and saddle on its way, and in r²SCAN has a barrier back of at least 0.15 eV. Its barrier is r²SCAN's highest saddle over the start, with no zero-point energy or correction for images. Where it has several, those within 0.1 eV of that one were tested too, and some lower ones, as where its prefactor is large. Its rate adds the waiting time over any of them that lengthens the wait by a quarter or more in some method. An untested one may still be the slowest. A rate is along that one way, and counts no time in any minimum but the start. A hop's end may fall further. A single hop may be undone, so these aren't the activation energies of diffusion. Climbing-image nudged elastic bands (NEBs) ran towards the likeliest neighbouring minima. A saddle was sought at each hump, and any that converged was relaxed down both sides, until saddles, or NEBs with no hump, joined the two ends, or a few rounds had run. The lowest hops found are given, with each sort of end in turn. Rates are from harmonic transition-state theory with quantum modes and no thermal expansion, times Skodje and Truhlar's tunnelling factor for a parabolic barrier. A prefactor is one saddle's rate divided by exp(−barrier/kT), so it includes the zero-point energy, which the barrier leaves out. Every method's rate has r²SCAN's prefactor, in which any other mode within 15 cm⁻¹ of zero counts as 15. The modes are the whole cell's, at the lower cutoff. Structures and charges are r²SCAN's. In, Ga and Zn count as bonded to O within 2.65, 2.35 and 2.5 Å, and to H within 2.45, 2.2 and 2.25. A bond to O is broken or made if it passes that by 0.15 Å on both sides. Coordinates are in Å from the O, the vacant site, the H or the middle of two H.", "film's_making": "The film is modelled by 7 cubic, periodic and stoichiometric cells of 156 atoms, with no surface and no hydrogen of their own. A learned potential cooled each from a melt, at 30 K/ps from 1,900 to 700 K, at no pressure. Most compositions were cooled more slowly, but those like this one then tend to crystallise. 1 more of this film's cells was dropped for beginning to crystallise. r²SCAN relaxed the cells to zero pressure, though a cube keeps a shear stress of about 1 GPa, and aged them: it put a vacancy (neutral, and +2) or a proton at each O, or a hydride beside each metal atom, relaxed, undid that and relaxed again, and kept any form that was over 0.04 eV lower with no O–O or metal–metal bond. A wider search can still find lower ones. A sputtered or ALD film isn't made so, and its structure may differ.", "known_errors": "At 34 sites r²SCAN's search was repeated with twice the effort and another seed. Of their 50 lowest barriers, 37 stayed within 0.05 eV. The rest moved by a median of 24%, and three several-fold, mostly as the defect began in another form. At the full cutoff and with opposite finite differences, 12 hops' r²SCAN prefactors moved by 0.08 of a decade (root mean square; 20%), but the harmonic approximation itself wasn't tested. Converged again in cells eight times as large, in r²SCAN at the lower cutoff, 61 barriers moved by 0.10 eV (root mean square; 12% of their mean), and most where the defect rearranges the film widely. Nine more had saddles whose filled level lay over r²SCAN's conduction edge or within 0.3 eV of it, and at least four of those ionised. Even with their electrons kept at the defect, the nine fell by 25% on average (17% in HSE06 at those structures), and two by over 75%. At the same structures, 31 r²SCAN barriers differed in VASP by 0.05 eV (root mean square; 6%). Against the RPA at the same structures, 36 barriers of defects with H were on average 12% lower in r²SCAN, and 7 to 8% in HSE06 and DD-PBE0, while HISS's scattered by 12%. For 24 of bare vacancies, the root mean square difference was 5% in HSE06 and DD-PBE0, 10% in r²SCAN and 14% in HISS. ", "lab_check": "We found no measured barrier or rate that is known to be this defect's, so these values are unchecked. Models of films' anneals and transistors' drift that were built on like calculations have missed their tests against measurements.", "cell": {"atoms": "Ga24 Zn48 O84", "side_Å": 12.45, "film's_density_g/cm³": 5.14}, "site": "cell 2, site 95 (GaZn2), an O that was chosen at random, apart from its cell's others", "charges": [{"charge": "+2", "start": {"vacant_O_site_in_the_perfect_film": {"its_metals_(and_how_many_O_each_has)": "Ga at 1.81 Å (4 O), Zn at 1.90 Å (4 O), Zn at 1.95 Å (5 O)", "Bader_charge_e": -1.28, "electron's_potential_energy_over_the_mean_at_O_eV": 0.51}}, "search": "14 relaxations at neighbouring places, 47 NEBs and 53 saddles", "hops": [{"hop": "the vacancy moves", "saddles_on_the_way": 1, "film's_change": {"furthest_move": "O by 2.22 Å", "move_over_0.5_Å": "7 O, 6 Zn and 1 Ga", "bonds_broken": "12 Zn–O", "bonds_made": "9 Zn–O"}, "saddle": {"its_unstable_mode_moves_most": "O", "moving_O's_metals": "Ga at 1.82 Å (4 O), Zn at 1.85 Å (4 O), Zn at 2.43 Å (5 O)", "atoms_within_3.5_Å_of_the_moving_O_xyz": "O 0.00 0.00 0.00; Ga 1.35 0.64 -1.04; Zn -0.42 -1.32 1.24; Zn -1.08 -0.29 -2.15; O 0.75 2.40 -1.15; O 1.14 -0.51 -2.48; Zn 0.99 2.60 0.75; O -2.69 0.55 -1.21; O -2.17 -1.98 0.72; O 2.74 -1.50 -0.10; Zn 1.87 -2.19 -1.74; O 3.10 1.19 -0.76; Ga -3.30 -0.86 -0.15", "imaginary_wavenumber_cm⁻¹": 143}, "end": {"metals_about_the_emptied_site": "GaZn3"}, "end_over_the_start_eV": {"r²SCAN": -1.16, "HSE06": -1.26, "DD-PBE0": -1.26, "HISS": -1.28, "HSE06, relaxed": -1.26}, "barrier_eV": {"r²SCAN": 0.46, "HSE06": 0.43, "DD-PBE0": 0.47, "HISS": 0.53, "HSE06, relaxed": 0.44}, "barrier's_range_across_methods": {"eV": 0.1, "percent_of_their_mean": 22}, "zero-point_change_eV": -0.04, "rates": {"100 °C": {"prefactor_THz": 47.0, "log10_of_the_rate_per_second": {"r²SCAN": 7.5, "HSE06": 7.8, "DD-PBE0": 7.3, "HISS": 6.5, "HSE06, relaxed": 7.8}, "range_in_decades": 1.4}, "250 °C": {"prefactor_THz": 42.0, "log10_of_the_rate_per_second": {"r²SCAN": 9.2, "HSE06": 9.5, "DD-PBE0": 9.1, "HISS": 8.5, "HSE06, relaxed": 9.4}, "range_in_decades": 1.0}, "400 °C": {"prefactor_THz": 40.0, "log10_of_the_rate_per_second": {"r²SCAN": 10.2, "HSE06": 10.4, "DD-PBE0": 10.1, "HISS": 9.6, "HSE06, relaxed": 10.3}, "range_in_decades": 0.8}}}, {"hop": "the vacancy moves", "saddles_on_the_way": 1, "film's_change": {"furthest_move": "O by 2.49 Å", "move_over_0.5_Å": "3 O, 2 Zn and 1 Ga", "bonds_broken": "2 Zn–O", "bonds_made": "1 Ga–O and 3 Zn–O"}, "saddle": {"its_unstable_mode_moves_most": "O", "moving_O's_metals": "Ga at 1.80 Å (5 O), Zn at 1.85 Å (4 O)", "atoms_within_3.5_Å_of_the_moving_O_xyz": "O 0.00 0.00 0.00; Ga 1.30 -0.88 -0.87; Zn 0.97 1.10 1.14; O 0.04 -2.38 -1.14; O 2.77 0.26 -0.18; Zn -0.55 -2.81 0.63; O -0.18 2.68 1.33; Zn -1.51 -1.61 -2.08; O -2.92 -0.67 -1.02; O 2.43 -2.44 0.07; Zn -0.77 3.35 -0.35", "imaginary_wavenumber_cm⁻¹": 112}, "end": {"metals_about_the_emptied_site": "GaZn2"}, "end_over_the_start_eV": {"r²SCAN": 0.37, "HSE06": 0.36, "DD-PBE0": 0.39, "HISS": 0.48, "HSE06, relaxed": 0.36}, "barrier_eV": {"r²SCAN": 1.01, "HSE06": 1.02, "DD-PBE0": 1.05, "HISS": 1.16, "HSE06, relaxed": 1.02}, "barrier's_range_across_methods": {"eV": 0.15, "percent_of_their_mean": 14}, "zero-point_change_eV": -0.02, "rates": {"100 °C": {"prefactor_THz": 6.6, "log10_of_the_rate_per_second": {"r²SCAN": -0.8, "HSE06": -0.9, "DD-PBE0": -1.4, "HISS": -2.8, "HSE06, relaxed": -0.9}, "range_in_decades": 2.0}, "250 °C": {"prefactor_THz": 6.1, "log10_of_the_rate_per_second": {"r²SCAN": 3.1, "HSE06": 3.0, "DD-PBE0": 2.7, "HISS": 1.6, "HSE06, relaxed": 3.0}, "range_in_decades": 1.5}, "400 °C": {"prefactor_THz": 5.9, "log10_of_the_rate_per_second": {"r²SCAN": 5.2, "HSE06": 5.2, "DD-PBE0": 4.9, "HISS": 4.1, "HSE06, relaxed": 5.2}, "range_in_decades": 1.1}}}, {"hop": "the vacancy moves", "saddles_on_the_way": 3, "film's_change": {"furthest_move": "O by 2.83 Å", "move_over_0.5_Å": "3 O, 1 Ga and 3 Zn", "bonds_broken": "2 Ga–O and 2 Zn–O", "bonds_made": "1 Ga–O and 4 Zn–O"}, "saddle": {"its_unstable_mode_moves_most": "O", "moving_O's_metals": "Ga at 1.80 Å (4 O), Zn at 1.82 Å (3 O)", "atoms_within_3.5_Å_of_the_moving_O_xyz": "O 0.00 0.00 0.00; Ga -0.19 -0.98 1.50; Zn -0.66 1.57 -0.65; Ga 0.36 -0.12 -2.55; O 1.93 0.52 -1.65; Zn 2.51 0.76 0.40; O 1.07 -2.28 1.49; Zn -1.54 -2.36 -0.85; O -0.08 0.05 3.00; O -0.62 1.43 -2.58; O -0.89 -1.55 -2.49; O -1.71 -2.16 1.51; O 1.63 -2.32 -1.52; O -2.33 1.64 1.95", "imaginary_wavenumber_cm⁻¹": 151}, "end": {"metals_about_the_emptied_site": "GaZn3"}, "end_over_the_start_eV": {"r²SCAN": -0.36, "HSE06": -0.39, "DD-PBE0": -0.38, "HISS": -0.39, "HSE06, relaxed": -0.39}, "barrier_eV": {"r²SCAN": 1.02, "HSE06": 1.0, "DD-PBE0": 1.01, "HISS": 1.04, "HSE06, relaxed": 1.0}, "barrier's_range_across_methods": {"eV": 0.05, "percent_of_their_mean": 5}, "zero-point_change_eV": -0.02, "rates": {"100 °C": {"prefactor_THz": 12.0, "log10_of_the_rate_per_second": {"r²SCAN": -0.7, "HSE06": -0.4, "DD-PBE0": -0.6, "HISS": -1.0, "HSE06, relaxed": -0.4}, "range_in_decades": 0.6}, "250 °C": {"prefactor_THz": 11.0, "log10_of_the_rate_per_second": {"r²SCAN": 3.2, "HSE06": 3.4, "DD-PBE0": 3.3, "HISS": 3.0, "HSE06, relaxed": 3.4}, "range_in_decades": 0.4}, "400 °C": {"prefactor_THz": 11.0, "log10_of_the_rate_per_second": {"r²SCAN": 5.4, "HSE06": 5.6, "DD-PBE0": 5.5, "HISS": 5.2, "HSE06, relaxed": 5.6}, "range_in_decades": 0.3}}}]}, {"charge": "0", "start": {"vacant_O_site_in_the_perfect_film": {"its_metals_(and_how_many_O_each_has)": "Ga at 1.81 Å (4 O), Zn at 1.90 Å (4 O), Zn at 1.95 Å (5 O)", "Bader_charge_e": -1.28, "electron's_potential_energy_over_the_mean_at_O_eV": 0.51}, "trapped_electrons": {"of_the_highest_filled_level": "Zn with 2 O has 19% (and gains 0.47 e), Ga with 3 O has 19% (and gains 0.71 e)", "closest_of_those_metals": "Zn–Ga at 2.49 Å, against 3.18 in the perfect film"}}, "search": "15 relaxations at neighbouring places, 20 NEBs and 18 saddles", "ionising": "It can give electrons to the conduction band. In r²SCAN the lowest such way found has its top 1.03 eV over the start. That is only an upper bound, and has no rate, since the band lies well over its true edge at this k-point. That way is lower than any hop that was found at this charge, so in r²SCAN it would probably ionise first.", "hops": [{"hop": "the vacancy moves", "saddles_on_the_way": 1, "film's_change": {"furthest_move": "O by 3.31 Å", "move_over_0.5_Å": "1 O and 1 Ga", "bonds_broken": "3 Ga–O and 1 Zn–O", "bonds_made": "1 Ga–O and 3 Zn–O"}, "saddle": {"its_unstable_mode_moves_most": "O", "moving_O's_metals": "Ga at 1.86 Å (4 O), Ga at 1.87 Å (4 O)", "atoms_within_3.5_Å_of_the_moving_O_xyz": "O 0.00 0.00 0.00; Ga -0.69 1.55 -0.76; Ga 1.65 -0.85 0.23; Ga 0.97 1.19 1.95; O 1.64 -0.57 2.09; O 2.71 0.65 -0.41; O -2.18 0.82 -1.60; O 0.76 2.36 -1.60; Zn 1.94 0.94 -2.18; Zn -3.04 -0.35 -0.33; O 0.17 -3.00 0.89; O -2.62 -0.95 1.45; Zn -1.66 -2.59 1.27; Zn -2.25 0.68 2.43", "imaginary_wavenumber_cm⁻¹": 193}, "end": {"trapped_electrons": {"of_the_highest_filled_level": "Ga with 3 O has 17% (and gains 0.62 e), Ga with 3 O has 16% (and gains 0.60 e)", "closest_of_those_metals": "Ga–Ga at 2.60 Å, against 3.49 in the perfect film"}, "metals_about_the_emptied_site": "Ga2Zn"}, "end_over_the_start_eV": {"r²SCAN": -0.19, "HSE06": -0.19, "DD-PBE0": -0.18, "HISS": -0.16, "HSE06, relaxed": -0.19}, "barrier_eV": {"r²SCAN": 2.14, "HSE06": 2.47, "DD-PBE0": 2.71, "HISS": 3.08}, "barrier's_range_across_methods": {"eV": 0.94, "percent_of_their_mean": 36}, "zero-point_change_eV": -0.11, "rates": {"100 °C": {"prefactor_THz": 940.0, "log10_of_the_rate_per_second": {"DD-PBE0": -21.6}}, "250 °C": {"prefactor_THz": 570.0, "log10_of_the_rate_per_second": {"DD-PBE0": -11.3}}, "400 °C": {"prefactor_THz": 460.0, "log10_of_the_rate_per_second": {"DD-PBE0": -5.6}}}, "notes": ["At the saddle, in r²SCAN, HSE06 and HISS, the highest filled level lies over the conduction edge or within 0.3 eV of it, so in a larger cell the band may take its electrons.", "At the saddle, relaxing in HSE06 led to another structure, with a move of 0.6 Å, so that has no value."]}]}], "note_on_the_runs": "A run of rough relaxations has up to four, with the time of all and the steps of the longest.", "run_times": ["rough r²SCAN relaxations of a search, in our DFT code, 8 runs (155 atoms): 264 to 1,582 s each on 4 vCPUs (AMD EPYC, Intel Xeon).", "rough r²SCAN bands, with their saddles and descents, in our DFT code, 67 runs (155 atoms): 146 to 7,119 s each on 4 vCPUs (AMD EPYC, Intel Xeon).", "r²SCAN saddle search and single point, in our DFT code, 5 runs (155 atoms): 144 to 753 s each on 8 vCPUs (AMD EPYC, Intel Xeon).", "single points in HSE06, DD-PBE0, HISS, with the search for lower states, in our DFT code, 8 runs (155 atoms): 37 to 140 s each on one H100.", "HSE06 saddle search and single point, in our DFT code, 4 runs (155 atoms): 23 to 94 s each on one H100.", "r²SCAN relaxation and single point, in our DFT code, 4 runs (155 atoms): 144 to 666 s each on 8 vCPUs (AMD EPYC, Intel Xeon).", "HSE06 relaxation and single point, in our DFT code, 4 runs (155 atoms): 20 to 33 s each on one H100.", "the whole cell's rough r²SCAN force constants, by finite differences, in our DFT code, 6 runs (155 atoms): 136 to 177 s each on one H100."]}